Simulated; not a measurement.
{"series": "Wet etching by peracetic acid with HF, as an oxidant, with 3 further water molecules: Ge–SiH₃, with OH or SiH₃ on the centre", "what_changes": "the number of SiH₃ groups on the centre", "about": "These values are gathered from the members' own records, and the series may have further members that aren't given here. A pair of members is compared in the methods that have both. The methods disagree on it if two put it in opposite orders, each by more than any stated margin, and it's otherwise too close to tell if one is within that margin. Signs are counted likewise. A percentage is null where the mean size is within the margin. Agreement between methods doesn't show that they're right.", "quantities": [{"quantity": "the free-energy barrier at 25 °C, in kJ/mol, as the largest rise from the separate reactants, their complex or an intermediate", "methods_and_checks": ["Each cluster is a free molecule, whose name gives the bond that breaks after a dash, or as atoms 1 and 2 of its SMILES, and one step's rate isn't a film's etch rate. The functionals' values are def2-TZVPD single points by PySCF 2.15.1, in SMD water unless another continuum is named, on B3LYP-D4's structures, which a learned potential proposed, and with B3LYP-D4's vibrations. Any CCSD(T) is Psi4 1.11's DLPNO, with MP2's correction to the basis limit and ωB97M-V's solvation. The separate reactants are the cluster alone, and the etchant with its waters, each at 1 mol/L but for water, which is pure. Every method's barrier is along the path whose top is the lowest found by ωB97M-V, though it may start from a minimum beside that path, and every method's highest free energy is on that same path, which needn't be the lowest by the other methods. These calculations missed their check against measurements. ωB97M-V's barriers are 13 kJ/mol (17%) off on average for molecules in water, and order 49 of 53 clearly different pairs rightly, but its differences are about as far off as the measured ones are large. Against films' etch rates it's 27 kJ/mol (30%) off for Si, Ge and their compounds, and 44 (54%) too low for metals' oxides. It orders only 24 of 35 clear pairs of films rightly, and wrongly makes nitride faster than silica in dilute HF, and Ge slower than Si in H₂O₂.", "In our oxidations by peroxides, ωB97M-V is on average 14 kJ/mol (about 12% of the barrier) above CCSD(T) at 100 highest saddles whose O–O is over 1.7 Å, by up to 49, but on average level with it at 292 shorter ones. So a barrier with a long O–O is probably too high, and its choice between two mechanisms with unlike O–O lengths is unreliable.", "The products' complex is the lowest oxidised form that was found, which may lie further steps beyond the last saddle.", "The etchant's parts start together, and the cost of bringing them together from a dilute bath is left out."], "members": [{"member": "Ge(OH)₃–SiH₃", "note": "Oxidation in several steps. Its zero leaves out the coming together of C₂H₄O₃ and HF from a dilute bath, whose free energy is +7 kJ/mol by ωB97M-V at 1 mol/L, from three waters round each. Its record lists a doubt.", "ωB97M-V": 75.4, "PBE0-D3(BJ)": 63.0, "r²SCAN-D4": 57.2, "LC-ωPBE-D3(BJ)": 79.8, "ωB97M-V in C-PCM": 69.9}, {"member": "Ge(SiH₃)(OH)₂–SiH₃", "note": "Oxidation in several steps. Its zero leaves out the coming together of C₂H₄O₃ and HF from a dilute bath, whose free energy is +7 kJ/mol by ωB97M-V at 1 mol/L, from three waters round each.", "ωB97M-V": 78.8, "PBE0-D3(BJ)": 76.1, "LC-ωPBE-D3(BJ)": 87.2, "ωB97M-V in C-PCM": 84.8}, {"member": "Ge(SiH₃)₂(OH)–SiH₃", "note": "Oxidation in one step. Its zero leaves out the coming together of C₂H₄O₃ and HF from a dilute bath, whose free energy is +7 kJ/mol by ωB97M-V at 1 mol/L, from three waters round each.", "ωB97M-V": 76.3, "PBE0-D3(BJ)": 63.8, "r²SCAN-D4": 46.9, "LC-ωPBE-D3(BJ)": 88.0, "ωB97M-V in C-PCM": 72.9}]}, {"quantity": "the path's highest free energy above the separate reactants at 25 °C, in kJ/mol", "methods_and_checks": ["Each cluster is a free molecule, whose name gives the bond that breaks after a dash, or as atoms 1 and 2 of its SMILES, and one step's rate isn't a film's etch rate. The functionals' values are def2-TZVPD single points by PySCF 2.15.1, in SMD water unless another continuum is named, on B3LYP-D4's structures, which a learned potential proposed, and with B3LYP-D4's vibrations. Any CCSD(T) is Psi4 1.11's DLPNO, with MP2's correction to the basis limit and ωB97M-V's solvation. The separate reactants are the cluster alone, and the etchant with its waters, each at 1 mol/L but for water, which is pure. Every method's barrier is along the path whose top is the lowest found by ωB97M-V, though it may start from a minimum beside that path, and every method's highest free energy is on that same path, which needn't be the lowest by the other methods. These calculations missed their check against measurements. ωB97M-V's barriers are 13 kJ/mol (17%) off on average for molecules in water, and order 49 of 53 clearly different pairs rightly, but its differences are about as far off as the measured ones are large. Against films' etch rates it's 27 kJ/mol (30%) off for Si, Ge and their compounds, and 44 (54%) too low for metals' oxides. It orders only 24 of 35 clear pairs of films rightly, and wrongly makes nitride faster than silica in dilute HF, and Ge slower than Si in H₂O₂.", "In our oxidations by peroxides, ωB97M-V is on average 14 kJ/mol (about 12% of the barrier) above CCSD(T) at 100 highest saddles whose O–O is over 1.7 Å, by up to 49, but on average level with it at 292 shorter ones. So a barrier with a long O–O is probably too high, and its choice between two mechanisms with unlike O–O lengths is unreliable.", "The products' complex is the lowest oxidised form that was found, which may lie further steps beyond the last saddle.", "The etchant's parts start together, and the cost of bringing them together from a dilute bath is left out."], "members": [{"member": "Ge(OH)₃–SiH₃", "ωB97M-V": 61.7, "PBE0-D3(BJ)": 63.0, "r²SCAN-D4": 57.2, "LC-ωPBE-D3(BJ)": 74.3, "ωB97M-V in C-PCM": 69.0}, {"member": "Ge(SiH₃)(OH)₂–SiH₃", "ωB97M-V": 78.8, "PBE0-D3(BJ)": 76.1, "LC-ωPBE-D3(BJ)": 87.2, "ωB97M-V in C-PCM": 84.8}, {"member": "Ge(SiH₃)₂(OH)–SiH₃", "ωB97M-V": 71.9, "PBE0-D3(BJ)": 63.8, "r²SCAN-D4": 46.9, "LC-ωPBE-D3(BJ)": 88.0, "ωB97M-V in C-PCM": 72.5}]}]}